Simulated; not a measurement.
{"material": "P6₃/mmc Cr₂AlC(10-10) on C2/m Ga₂O₃(100)", "family": "metals on semiconductors and insulators", "design": {"substrate": "Ga2O3", "film": "Cr2AlC", "fit": 1}, "method": "One abrupt interface between two stoichiometric slabs in vacuum, at 0 K, with the film strained to the substrate. Indices are on the axes of each space group's standard setting. Each crystal was relaxed beforehand in r²SCAN+rVV10 in VASP. The learned potential PET-MAD ranked its faces and endings, and with D3 chose the arrangement, and but for magnetic metals and some other magnets set the film's thinning and inner displacements and each slab's far face, which DFT holds as they are. r²SCAN+rVV10 in our DFT code (PAW, 480 eV, dipole correction) relaxed up to 6 Å on each side of the interface, and the same atoms of each slab alone, for up to three pairs of endings. The values are those of the pair with the highest work of separation less the cost of its two cuts, which is the potential's less what the bare slabs gain in DFT. Band edges are those of the unstrained bulk crystals in HSE06, plus any spin–orbit shift from r²SCAN in VASP, lined up by the atoms' potentials in each slab's middle, and followed to the interface along any field there.", "check_against_measurements": {"summary": "The barriers were compared with published measurements on 249 pairs, whatever face was measured and with a pair's two barriers related by its measured gap, and were 0.45 eV off for electrons and 0.53 for holes (root mean square), with the largest misses on wide gaps. Their differences between two substrates under one metal beat predicting none, though for electrons only narrowly without the gaps of over 5 eV, but those between two metals on one substrate didn't: they were 0.44 eV off against 0.38, though 70% of those measured at 0.2 eV or more had the right sign. The works were compared with those of 62 pairs, mostly from liquid drops on ceramics or glass and then raised by 28% (the median by which the solid metals' calculated surface energies exceed their liquids' measured surface tensions), and were 0.76 J/m² too high on average, most of all on nitrides, SiC and diamond, and their differences were worse than predicting none (1.04 against 0.54 J/m²). The dipole is unchecked. Where two metals' barriers were calculated to differ by 0.65 eV or more, the measured difference was typically a third of that, so a ranking of metals is the calculation's, and may not hold in real contacts. The 25 electron barriers that were calculated at 0.6 eV or less, with 1.5 eV or more for holes, were 0.5 eV too low on average. About a fifth of the library was added after this comparison: most of its magnets, ordered alloys and semimetals, every crystal of over 24 atoms, and those with Pr, Nd or a noble gas. Eleven electron barriers with those metals, seven of them Cr's, were then 0.77 eV off, or 0.43 without Cr on BN, which was 2.2 eV too low. Three more were stopped unfinished.", "properties": {"electron barrier": {"bar": "missed, with an error in a change of substrate of 0.63 eV, against a bar of 0.40 and 1.31 for predicting no change", "least_change_taken_as_resolved": "0.65 eV"}, "hole barrier": {"bar": "missed, with an error in a change of substrate of 0.80 eV, against a bar of 0.40 and 1.71 for predicting no change", "least_change_taken_as_resolved": "0.8 eV"}}, "failed": {"a barrier's change between two metals on one substrate": "an error of 0.44 eV, against a bar of 0.40 and 0.38 for predicting no change", "work of separation": "an error in a change of 1.04 J/m², against a bar of 0.45 and 0.54 for predicting no change"}}, "known_limit": "Against measurements of liquid metals on crystals with a gap, this method's works of separation did worse than predicting no change. They are those of ideal, clean faces, and can be many times the measured ones, above all on diamond, SiC and nitrides. Our DFT code often warns that a k-mesh, which is shifted off Γ, lacks the crystal's symmetry. For 107 bulk crystals with that warning, the HSE06 gaps were within 0.1 eV of VASP's. Its effect on the slabs is untested.", "warnings": ["Cr₂AlC is taken to have no magnetic order, and so has no spin here, whether or not r²SCAN would give it a moment.", "Nothing tests how far the two crystals would react in time, or whether this interface could be grown. Other faces, endings or oxygen contents can give very different values."], "caution": "Some of these results are doubtful; see the notes after them.", "substrate": {"formula": "Ga2O3", "space_group": "C2/m", "lattice_lengths_A": [12.235, 3.04, 5.807], "face": "(100)", "cells_in_the_ending": 1, "outer_planes_before_relaxing": "GaO₂, Ga at 1.0 Å, O₂ at 2.1 Å", "on_the_relaxed_bare_face": "each element's outermost atom lies at a depth of 0.0 Å for O and 0.3 Å for Ga", "hse06_gap_eV": 4.17, "r2scan_rvv10_gap_without_spin_orbit_coupling_eV": 2.97, "spin_orbit_coupling_included": true, "bare_ionisation_energy_eV": 8.14, "bare_electron_affinity_eV": 3.97}, "film": {"formula": "Cr2AlC", "space_group": "P6_3/mmc", "lattice_lengths_A": [2.824, 2.824, 12.603], "face": "(10-10)", "cells_in_the_ending": 1, "outer_planes_before_relaxing": "Al, Cr₂ at 0.8 Å, C₂ at 1.6 Å, Cr₂Al at 2.4 Å", "on_the_relaxed_bare_face": "each element's outermost atom lies at a depth of 0.0 Å for Al, 0.9 Å for Cr and 1.4 Å for C", "note": "The lattice lengths are the unstrained crystal's, and the bare levels the strained film's.", "bare_work_function_eV": 4.43}, "fit": "2 cells of Cr₂AlC(10-10) on 4 of Ga₂O₃(100), with [1-210] along [001], in 70.6 Å² and 240 atoms; the film is strained by +2.8% and −3.5% in the plane and +1.1% along its normal", "values": {"electron_barrier_eV": 0.2, "hole_barrier_eV": 3.97, "work_of_separation_J_per_m2": 0.83, "shortest_distance_across_A": 1.82, "interface_dipole_eV": 0.26}, "standard_errors": {"electron_barrier_eV": 0.2, "hole_barrier_eV": 0.2, "interface_dipole_eV": 0.2}, "definitions": {"electron_barrier_eV": "The substrate's conduction edge less the Fermi level.", "hole_barrier_eV": "The Fermi level less the substrate's valence edge.", "work_of_separation_J_per_m2": "The energy to part the interface into two relaxed slabs, with the film still strained.", "shortest_distance_across_A": "The shortest distance between an atom of the substrate and one of the film.", "interface_dipole_eV": "How far joining raises the film's levels against the substrate's, from where a common vacuum level puts them.", "standard_errors": "Rough allowances for tied endings, a field in a slab, charge in r²SCAN's bands or a semimetal's gap on the k-mesh. They aren't statistical, and leave out the method's own error."}, "search": ["the learned potential PET-MAD, with D3's dispersion, relaxed 32 placings, and has a work of separation of 0.98 J/m² for this one", "Ga₂O₃ ends, before relaxing and in one cell of its face, in GaO₂, Ga at 1.0 Å, O₂ at 2.1 Å", "Cr₂AlC ends, before relaxing and in one cell of its face, in Al, Cr₂ at 0.8 Å, C₂ at 1.6 Å, Cr₂Al at 2.4 Å"], "other_endings": [], "bonding": "shortest distance across 1.82 Å (Al–O, the film's atom first); contacts within 1.17 times their covalent radii and 0.7 Å of both atoms' shortest: Al–O 2.8 per nm² at 1.82–1.97 Å, Al–Ga 2.8 per nm² at 2.55 Å, Cr–Ga 2.8 per nm² at 2.65–2.69 Å", "structure": {"cell_A": [[0.0, 5.807, 0.0], [-12.159, 0.0, 0.0], [0.0, 0.0, 50.4]], "symbols": "O O Ga Ga O O Ga Ga O O O O Ga Ga O O Ga Ga O O O O Ga Ga O O Ga Ga O O O O Ga Ga O O Ga Ga O O O O Ga Ga O O Ga Ga O O O O Ga Ga O O Ga Ga O O O O Ga Ga O O Ga Ga O O O O Ga Ga O O Ga Ga O O O O Ga Ga O O Ga Ga O O O O Ga Ga O O Ga Ga O O O O Ga Ga O O Ga Ga O O O O Ga Ga O O Ga Ga O O O O Ga Ga O O Ga Ga O O O O Ga Ga O O Ga Ga O O O O Ga Ga O O Ga Ga O O O O Ga Ga O O Ga Ga O O Al Cr Cr C C Cr Cr Al Cr Cr Al C C Cr Cr Al Cr Cr Al C C Cr Cr Al Cr Cr Al C C Cr Cr Al Cr Cr Al C C Cr Cr Al Al Cr Cr C C Cr Cr Al Cr Cr Al C C Cr Cr Al Cr Cr Al C C Cr Cr Al Cr Cr Al C C Cr Cr Al Cr Cr Al C C Cr Cr Al", "substrate_atoms": 160, "positions_from_the_learned_potential_A": [[-7.6, 1.22, 7.16], [-7.6, 4.52, 7.18], [-9.12, 5.78, 7.44], [-7.6, 2.87, 8.04], [-9.12, 2.85, 9.1], [-9.12, 5.8, 9.33], [-7.6, 5.77, 10.34], [-6.08, 2.96, 11.05], [-7.6, 4.15, 11.18], [-7.6, 1.57, 11.25], [-9.12, 2.75, 13.07], [-6.08, 0.14, 13.16], [-7.6, 1.35, 13.24], [-9.12, 4.34, 14.05], [-7.6, 4.3, 15.09], [-7.6, 1.48, 15.17], [-9.12, 1.44, 16.21], [-7.6, 4.43, 17.02], [-9.12, 5.64, 17.1], [-9.12, 3.03, 17.18], [-7.6, 4.21, 19.01], [-7.6, 1.6, 19.1], [-9.12, 2.81, 19.18], [-7.6, 5.8, 19.99], [-9.12, 5.76, 21.03], [-9.12, 2.94, 21.11], [-7.6, 2.9, 22.15], [-6.08, 0.08, 22.96], [-7.6, 1.29, 23.04], [-7.6, 4.49, 23.12], [-9.11, 5.64, 25.0], [-6.06, 3.06, 25.02], [-7.56, 4.27, 25.09], [-9.09, 1.38, 26.0], [-7.52, 1.36, 27.02], [-7.49, 4.35, 27.05], [-9.16, 4.08, 27.69], [-7.38, 1.54, 28.93], [-9.14, 2.53, 28.76], [-9.36, 5.51, 28.83], [-4.56, 1.22, 7.16], [-4.56, 4.52, 7.18], [-6.08, 5.78, 7.44], [-4.56, 2.87, 8.04], [-6.08, 2.85, 9.1], [-6.08, 5.8, 9.33], [-4.56, 5.77, 10.34], [-3.04, 2.96, 11.05], [-4.56, 4.15, 11.18], [-4.56, 1.57, 11.25], [-6.08, 2.75, 13.07], [-3.04, 0.14, 13.16], [-4.56, 1.35, 13.24], [-6.08, 4.34, 14.05], [-4.56, 4.3, 15.09], [-4.56, 1.48, 15.17], [-6.08, 1.44, 16.21], [-4.56, 4.43, 17.02], [-6.08, 5.64, 17.1], [-6.08, 3.03, 17.18], [-4.56, 4.21, 19.01], [-4.56, 1.6, 19.1], [-6.08, 2.81, 19.18], [-4.56, 5.8, 19.99], [-6.08, 5.76, 21.03], [-6.08, 2.94, 21.11], [-4.56, 2.9, 22.15], [-3.04, 0.08, 22.96], [-4.56, 1.29, 23.04], [-4.56, 4.49, 23.12], [-6.06, 5.67, 24.97], [-3.04, 3.09, 25.06], [-4.55, 4.29, 25.12], [-6.06, 1.47, 25.89], [-4.55, 1.49, 26.95], [-4.54, 4.45, 27.11], [-6.04, 4.49, 28.16], [-4.45, 1.57, 28.83], [-5.99, 2.91, 29.14], [-5.91, 0.27, 29.16], [-1.52, 1.22, 7.16], [-1.52, 4.52, 7.18], [-3.04, 5.78, 7.44], [-1.52, 2.87, 8.04], [-3.04, 2.85, 9.1], [-3.04, 5.8, 9.33], [-1.52, 5.77, 10.34], [-0.0, 2.96, 11.05], [-1.52, 4.15, 11.18], [-1.52, 1.57, 11.25], [-3.04, 2.75, 13.07], [-0.0, 0.14, 13.16], [-1.52, 1.35, 13.24], [-3.04, 4.34, 14.05], [-1.52, 4.3, 15.09], [-1.52, 1.48, 15.17], [-3.04, 1.44, 16.21], [-1.52, 4.43, 17.02], [-3.04, 5.64, 17.1], [-3.04, 3.03, 17.18], [-1.52, 4.21, 19.01], [-1.52, 1.6, 19.1], [-3.04, 2.81, 19.18], [-1.52, 5.8, 19.99], [-3.04, 5.76, 21.03], [-3.04, 2.94, 21.11], [-1.52, 2.9, 22.15], [-0.0, 0.08, 22.96], [-1.52, 1.29, 23.04], [-1.52, 4.49, 23.12], [-3.04, 5.68, 24.98], [-0.04, 3.03, 24.96], [-1.53, 4.28, 25.11], [-3.03, 1.48, 25.89], [-1.5, 1.48, 26.94], [-1.54, 4.42, 27.1], [-3.03, 4.47, 28.17], [-1.55, 1.56, 28.84], [-3.01, 2.83, 29.08], [-3.01, 0.29, 29.09], [-10.64, 1.22, 7.16], [-10.64, 4.52, 7.18], [-0.0, 5.78, 7.44], [-10.64, 2.87, 8.04], [-0.0, 2.85, 9.1], [-0.0, 5.8, 9.33], [-10.64, 5.77, 10.34], [-9.12, 2.96, 11.05], [-10.64, 4.15, 11.18], [-10.64, 1.57, 11.25], [-12.16, 2.75, 13.07], [-9.12, 0.14, 13.16], [-10.64, 1.35, 13.24], [-12.16, 4.34, 14.05], [-10.64, 4.3, 15.09], [-10.64, 1.48, 15.17], [-12.16, 1.44, 16.21], [-10.64, 4.43, 17.02], [-12.16, 5.64, 17.1], [-12.16, 3.03, 17.18], [-10.64, 4.21, 19.01], [-10.64, 1.6, 19.1], [-12.16, 2.81, 19.18], [-10.64, 5.8, 19.99], [-12.16, 5.76, 21.03], [-12.16, 2.94, 21.11], [-10.64, 2.9, 22.15], [-9.12, 0.08, 22.96], [-10.64, 1.29, 23.04], [-10.64, 4.49, 23.12], [-0.02, 5.65, 24.95], [-9.1, 3.07, 25.26], [-10.69, 4.24, 25.06], [-0.01, 1.45, 25.85], [-10.69, 1.34, 26.95], [-10.81, 4.28, 26.97], [-0.05, 4.4, 28.15], [-10.72, 1.29, 28.85], [-0.02, 2.84, 29.16], [-0.12, 0.2, 29.15], [-3.09, 4.8, 43.24], [-5.06, 0.44, 42.31], [-1.11, 0.44, 42.31], [-12.09, 4.79, 41.87], [-6.24, 4.79, 41.87], [-7.15, 0.44, 40.92], [-11.19, 0.44, 40.92], [-3.09, 0.44, 40.81], [-5.16, 4.79, 40.12], [-1.01, 4.8, 40.12], [-9.17, 4.8, 40.19], [-12.14, 0.44, 39.29], [-6.2, 0.44, 39.29], [-7.21, 1.89, 38.46], [-11.13, 1.89, 38.46], [-3.09, 1.89, 38.45], [-5.11, 0.44, 37.67], [-1.07, 0.44, 37.67], [-9.17, 0.44, 37.67], [-0.05, 4.79, 36.86], [-6.13, 4.79, 36.86], [-7.16, 0.44, 36.02], [-11.18, 0.44, 36.02], [-3.09, 0.44, 36.04], [-5.07, 4.79, 35.26], [-1.11, 4.79, 35.26], [-9.17, 4.81, 35.22], [-0.1, 0.44, 34.41], [-6.08, 0.45, 34.41], [-7.1, 1.9, 33.53], [-11.24, 1.89, 33.54], [-3.09, 1.88, 33.58], [-5.05, 0.42, 32.84], [-1.12, 0.4, 32.84], [-9.16, 0.44, 32.84], [-0.26, 4.76, 31.84], [-5.9, 4.79, 31.85], [-7.02, 0.43, 31.27], [-11.3, 0.4, 31.3], [-9.12, 4.94, 30.51], [-3.09, 1.89, 43.24], [-5.06, 3.34, 42.31], [-1.11, 3.34, 42.31], [-12.09, 1.89, 41.87], [-6.24, 1.89, 41.87], [-7.15, 3.34, 40.92], [-11.19, 3.34, 40.92], [-3.09, 3.35, 40.81], [-5.16, 1.89, 40.12], [-1.01, 1.89, 40.12], [-9.17, 1.89, 40.19], [-12.14, 3.34, 39.29], [-6.2, 3.34, 39.29], [-7.21, 4.79, 38.46], [-11.13, 4.8, 38.46], [-3.09, 4.8, 38.45], [-5.11, 3.34, 37.67], [-1.07, 3.34, 37.67], [-9.17, 3.35, 37.67], [-0.05, 1.89, 36.86], [-6.13, 1.89, 36.86], [-7.16, 3.34, 36.02], [-11.17, 3.34, 36.02], [-3.09, 3.34, 36.05], [-5.07, 1.89, 35.26], [-1.11, 1.89, 35.26], [-9.17, 1.9, 35.22], [-0.1, 3.34, 34.41], [-6.08, 3.34, 34.41], [-7.07, 4.81, 33.54], [-11.26, 4.8, 33.55], [-3.09, 4.78, 33.59], [-5.06, 3.34, 32.84], [-1.1, 3.32, 32.84], [-9.17, 3.42, 32.85], [-0.28, 1.84, 31.87], [-5.89, 1.87, 31.87], [-7.0, 3.32, 31.28], [-11.33, 3.27, 31.26], [-9.14, 2.06, 30.68]], "relaxed_positions_A": [[-7.6, 1.22, 7.16], [-7.6, 4.52, 7.18], [-9.12, 5.78, 7.44], [-7.6, 2.87, 8.04], [-9.12, 2.85, 9.1], [-9.12, 5.8, 9.33], [-7.6, 5.77, 10.34], [-6.08, 2.96, 11.05], [-7.6, 4.15, 11.18], [-7.6, 1.57, 11.25], [-9.12, 2.75, 13.07], [-6.08, 0.14, 13.16], [-7.6, 1.35, 13.24], [-9.12, 4.34, 14.05], [-7.6, 4.3, 15.09], [-7.6, 1.48, 15.17], [-9.12, 1.44, 16.21], [-7.6, 4.43, 17.02], [-9.12, 5.64, 17.1], [-9.12, 3.03, 17.18], [-7.6, 4.21, 19.01], [-7.6, 1.6, 19.1], [-9.12, 2.81, 19.18], [-7.6, 5.8, 19.99], [-9.12, 5.76, 21.03], [-9.12, 2.94, 21.11], [-7.6, 2.9, 22.15], [-6.08, 0.08, 22.96], [-7.6, 1.29, 23.04], [-7.6, 4.49, 23.12], [-9.11, 5.64, 24.97], [-6.05, 3.05, 24.99], [-7.56, 4.25, 25.1], [-9.11, 1.39, 26.0], [-7.54, 1.36, 26.98], [-7.49, 4.32, 27.02], [-9.14, 4.12, 27.77], [-7.41, 1.46, 28.91], [-9.13, 2.56, 28.77], [-9.24, 5.62, 28.8], [-4.56, 1.22, 7.16], [-4.56, 4.52, 7.18], [-6.08, 5.78, 7.44], [-4.56, 2.87, 8.04], [-6.08, 2.85, 9.1], [-6.08, 5.8, 9.33], [-4.56, 5.77, 10.34], [-3.04, 2.96, 11.05], [-4.56, 4.15, 11.18], [-4.56, 1.57, 11.25], [-6.08, 2.75, 13.07], [-3.04, 0.14, 13.16], [-4.56, 1.35, 13.24], [-6.08, 4.34, 14.05], [-4.56, 4.3, 15.09], [-4.56, 1.48, 15.17], [-6.08, 1.44, 16.21], [-4.56, 4.43, 17.02], [-6.08, 5.64, 17.1], [-6.08, 3.03, 17.18], [-4.56, 4.21, 19.01], [-4.56, 1.6, 19.1], [-6.08, 2.81, 19.18], [-4.56, 5.8, 19.99], [-6.08, 5.76, 21.03], [-6.08, 2.94, 21.11], [-4.56, 2.9, 22.15], [-3.04, 0.08, 22.96], [-4.56, 1.29, 23.04], [-4.56, 4.49, 23.12], [-6.07, 5.67, 24.94], [-3.04, 3.08, 25.02], [-4.55, 4.28, 25.14], [-6.06, 1.46, 25.89], [-4.55, 1.49, 26.93], [-4.54, 4.43, 27.08], [-6.04, 4.44, 28.16], [-4.48, 1.56, 28.85], [-6.0, 2.85, 29.1], [-5.91, 0.23, 29.11], [-1.52, 1.22, 7.16], [-1.52, 4.52, 7.18], [-3.04, 5.78, 7.44], [-1.52, 2.87, 8.04], [-3.04, 2.85, 9.1], [-3.04, 5.8, 9.33], [-1.52, 5.77, 10.34], [-0.0, 2.96, 11.05], [-1.52, 4.15, 11.18], [-1.52, 1.57, 11.25], [-3.04, 2.75, 13.07], [0.0, 0.14, 13.16], [-1.52, 1.35, 13.24], [-3.04, 4.34, 14.05], [-1.52, 4.3, 15.09], [-1.52, 1.48, 15.17], [-3.04, 1.44, 16.21], [-1.52, 4.43, 17.02], [-3.04, 5.64, 17.1], [-3.04, 3.03, 17.18], [-1.52, 4.21, 19.01], [-1.52, 1.6, 19.1], [-3.04, 2.81, 19.18], [-1.52, 5.8, 19.99], [-3.04, 5.76, 21.03], [-3.04, 2.94, 21.11], [-1.52, 2.9, 22.15], [0.0, 0.08, 22.96], [-1.52, 1.29, 23.04], [-1.52, 4.49, 23.12], [-3.04, 5.68, 24.95], [-0.03, 3.04, 24.96], [-1.53, 4.28, 25.13], [-3.03, 1.48, 25.9], [-1.51, 1.48, 26.93], [-1.55, 4.42, 27.07], [-3.04, 4.46, 28.17], [-1.56, 1.55, 28.85], [-3.02, 2.82, 29.06], [-3.02, 0.28, 29.07], [-10.64, 1.22, 7.16], [-10.64, 4.52, 7.18], [-0.0, 5.78, 7.44], [-10.64, 2.87, 8.04], [-0.0, 2.85, 9.1], [-0.0, 5.8, 9.33], [-10.64, 5.77, 10.34], [-9.12, 2.96, 11.05], [-10.64, 4.15, 11.18], [-10.64, 1.57, 11.25], [-12.16, 2.75, 13.07], [-9.12, 0.14, 13.16], [-10.64, 1.35, 13.24], [-12.16, 4.34, 14.05], [-10.64, 4.3, 15.09], [-10.64, 1.48, 15.17], [-12.16, 1.44, 16.21], [-10.64, 4.43, 17.02], [-12.16, 5.64, 17.1], [-12.16, 3.03, 17.18], [-10.64, 4.21, 19.01], [-10.64, 1.6, 19.1], [-12.16, 2.81, 19.18], [-10.64, 5.8, 19.99], [-12.16, 5.76, 21.03], [-12.16, 2.94, 21.11], [-10.64, 2.9, 22.15], [-9.12, 0.08, 22.96], [-10.64, 1.29, 23.04], [-10.64, 4.49, 23.12], [-0.02, 5.66, 24.93], [-9.11, 3.04, 25.16], [-10.68, 4.24, 25.08], [-0.02, 1.46, 25.87], [-10.69, 1.35, 26.94], [-10.78, 4.28, 26.98], [-0.05, 4.39, 28.15], [-10.76, 1.34, 28.86], [-0.04, 2.81, 29.11], [-0.14, 0.2, 29.11], [-3.06, 4.87, 43.31], [-5.04, 0.52, 42.38], [-1.09, 0.52, 42.38], [-12.07, 4.87, 41.95], [-6.22, 4.87, 41.95], [-7.13, 0.52, 40.99], [-11.17, 0.52, 40.99], [-3.06, 0.52, 40.88], [-5.14, 4.87, 40.19], [-0.99, 4.88, 40.19], [-9.15, 4.88, 40.26], [-12.12, 0.52, 39.37], [-6.18, 0.52, 39.37], [-7.18, 1.97, 38.53], [-11.11, 1.97, 38.54], [-3.07, 1.97, 38.53], [-5.08, 0.52, 37.74], [-1.05, 0.52, 37.74], [-9.15, 0.52, 37.74], [-0.03, 4.87, 36.93], [-6.11, 4.87, 36.93], [-7.14, 0.52, 36.09], [-11.15, 0.52, 36.09], [-3.07, 0.52, 36.08], [-5.06, 4.88, 35.33], [-1.08, 4.87, 35.33], [-9.15, 4.88, 35.28], [-0.08, 0.52, 34.46], [-6.06, 0.52, 34.46], [-7.08, 1.98, 33.61], [-11.21, 1.98, 33.6], [-3.07, 1.95, 33.59], [-5.04, 0.5, 32.88], [-1.09, 0.5, 32.87], [-9.14, 0.52, 32.89], [-0.19, 4.85, 31.92], [-5.94, 4.86, 31.92], [-7.04, 0.52, 31.36], [-11.24, 0.51, 31.38], [-9.14, 5.04, 30.52], [-3.06, 1.97, 43.31], [-5.04, 3.42, 42.38], [-1.09, 3.42, 42.38], [-12.07, 1.97, 41.95], [-6.22, 1.97, 41.95], [-7.13, 3.42, 40.99], [-11.17, 3.42, 40.99], [-3.06, 3.43, 40.88], [-5.14, 1.97, 40.19], [-0.99, 1.97, 40.19], [-9.15, 1.97, 40.26], [-12.12, 3.42, 39.37], [-6.18, 3.42, 39.37], [-7.18, 4.87, 38.53], [-11.11, 4.87, 38.54], [-3.07, 4.88, 38.53], [-5.08, 3.42, 37.74], [-1.05, 3.42, 37.74], [-9.15, 3.42, 37.74], [-0.03, 1.97, 36.93], [-6.11, 1.97, 36.93], [-7.14, 3.42, 36.09], [-11.15, 3.42, 36.09], [-3.07, 3.42, 36.08], [-5.05, 1.97, 35.33], [-1.08, 1.97, 35.33], [-9.15, 1.98, 35.26], [-0.08, 3.42, 34.47], [-6.05, 3.42, 34.47], [-7.09, 4.88, 33.62], [-11.21, 4.88, 33.62], [-3.07, 4.86, 33.59], [-5.04, 3.42, 32.88], [-1.09, 3.41, 32.88], [-9.15, 3.47, 32.89], [-0.25, 1.94, 31.9], [-5.89, 1.95, 31.9], [-7.03, 3.39, 31.39], [-11.26, 3.37, 31.38], [-9.14, 2.08, 30.68]], "largest_force_eV_per_A": 0.029}, "notes_on_the_results": {"warnings": ["The Fermi level has reached r²SCAN's own conduction band, whose carriers hold it back, so the barriers are less sure. The edges are read just behind the relaxed atoms."]}, "run_times": ["structure search with the learned potential PET-MAD and D3 (240 atoms): 546 s on 16 vCPUs (AMD EPYC).", "r²SCAN+rVV10 potentials and edges of a bulk crystal in our DFT code (10 atoms): 6 s on 16 vCPUs (AMD EPYC).", "HSE06 band edges of a bulk crystal in our DFT code (10 atoms): 10 s on 16 vCPUs (AMD EPYC).", "r²SCAN+rVV10 relaxation of a slab in our DFT code, 3 runs (80 to 240 atoms): 121 to 1,658 s each on 16 vCPUs (AMD EPYC).", "r²SCAN+rVV10 single point of a slab in our DFT code (240 atoms): 587 s on 60 vCPUs (Intel Xeon).", "r²SCAN+rVV10 single point of a slab in our DFT code, 2 runs (80 to 160 atoms): 146 to 247 s each on 16 vCPUs (AMD EPYC, Intel Xeon)."]}